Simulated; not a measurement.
{"series": "Paramagnetic interstitials in 3C-SiC, at the charge 0", "what_changes": "what is there (a small v is a vacancy)", "about": "These values are gathered from the members' own records, and the series may have further members that aren't given here. A pair of members is compared in the methods that have both. The methods disagree on it if two put it in opposite orders, each by more than any stated margin, and it's otherwise too close to tell if one is within that margin. Signs are counted likewise. A percentage is null where the mean size is within the margin. Agreement between methods doesn't show that they're right.", "quantities": [{"quantity": "the principal hyperfine coupling of ¹³C, for the shell and along the axis where it's largest in HSE06, in MHz", "methods_and_checks": ["These are calculated by DFT in VASP, in HSE06, a dielectric-dependent PBE0, r²SCAN and PBEsol, all at HSE06's static structure, with no spin–orbit coupling. Even in the hybrids, a small isotropic part can be off by tens of per cent or more for that reason, as each record's tests on radicals show. Each cell has one k-point. For the same spin density a coupling goes as 1/S. Against measured couplings, HSE06's median error in size was 7% for nuclei other than transition-metal guests' own, which passed our check, and 39% for those, which missed it: d³ and d⁵ ions were too small, and the d⁷ and d⁸ ions of Co, Ni and Cu too large."], "members": [{"member": "C_i, S = 1", "note": "another state is close; its own record has a further note", "HSE06": 74.1, "DD-PBE0": 69.5}, {"member": "H_i, S = 1/2", "note": "its own record has a further note; never the lowest charge; its spin is spread widely", "HSE06": 43.3}, {"member": "N_i, S = 1/2", "note": "its own record has a further note", "HSE06": 201.0, "DD-PBE0": 192.0, "r²SCAN": 256.0}]}, {"quantity": "the principal hyperfine coupling of ²⁹Si, for the shell and along the axis where it's largest in HSE06, in MHz", "methods_and_checks": ["These are calculated by DFT in VASP, in HSE06, a dielectric-dependent PBE0, r²SCAN and PBEsol, all at HSE06's static structure, with no spin–orbit coupling. Even in the hybrids, a small isotropic part can be off by tens of per cent or more for that reason, as each record's tests on radicals show. Each cell has one k-point. For the same spin density a coupling goes as 1/S. Against measured couplings, HSE06's median error in size was 7% for nuclei other than transition-metal guests' own, which passed our check, and 39% for those, which missed it: d³ and d⁵ ions were too small, and the d⁷ and d⁸ ions of Co, Ni and Cu too large."], "members": [{"member": "C_i, S = 1", "note": "another state is close; its own record has a further note", "HSE06": -56.2, "DD-PBE0": -58.0, "r²SCAN": -57.5}, {"member": "H_i, S = 1/2", "note": "its own record has a further note; never the lowest charge; its spin is spread widely", "HSE06": -82.4}, {"member": "N_i, S = 1/2", "note": "its own record has a further note", "HSE06": -84.9, "DD-PBE0": -86.2, "r²SCAN": -88.6}]}]}